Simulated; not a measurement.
{"material": "P2₁/m HfSe₃(10-1) on P-4m2 AlInAs₂(100) [zincblende (110)]", "family": "junctions of semiconductors and insulators", "design": {"substrate": "AlInAs2", "film": "HfSe3", "fit": 1}, "method": "One abrupt interface between two stoichiometric slabs in vacuum, at 0 K, with the film strained to the substrate. Indices are on the axes of each space group's standard setting. Each crystal was relaxed beforehand in r²SCAN+rVV10 in VASP. The learned potential PET-MAD ranked its faces and endings, and with D3 chose the arrangement, and but for magnetic metals and some other magnets set the film's thinning and inner displacements and each slab's far face, which DFT holds as they are. r²SCAN+rVV10 in our DFT code (PAW, 480 eV, dipole correction) relaxed up to 6 Å on each side of the interface, and the same atoms of each slab alone, for up to three pairs of endings. The values are those of the pair with the highest work of separation less the cost of its two cuts, which is the potential's less what the bare slabs gain in DFT. Band edges are those of the unstrained bulk crystals in HSE06, plus any spin–orbit shift from r²SCAN in VASP, lined up by the atoms' potentials in each slab's middle, and followed to the interface along any field there.", "check_against_measurements": {"summary": "The valence offsets were compared with published measurements on 103 pairs, whatever face was measured, and the conduction offsets on 40, many of them derived from measured gaps. They were 0.91 and 0.93 eV off (root mean square). Half of the valence offsets were within 0.38 eV, but 19 missed by over 1 eV, and the worst by 3.9 eV. Sorted afterwards, those with a face that is said to be made neutral by a partly filled plane, or with a warning of a field, did no better than predicting no change, and those with a gap of over 6 eV were about 1.2 eV off. The work and the dipole are unchecked. About a fifth of the library was added after this comparison: most of its magnets, ordered alloys and semimetals, every crystal of over 24 atoms, and those with Pr, Nd or a noble gas.", "properties": {"valence offset": {"bar": "missed, with a mean error in a change of 0.92 eV, against a bar of 0.35 and 1.76 for predicting no change", "least_change_taken_as_resolved": "0.95 eV"}, "conduction offset": {"bar": "missed, with a mean error in a change of 0.70 eV, against a bar of 0.35 and 1.42 for predicting no change", "least_change_taken_as_resolved": "0.95 eV"}}}, "warnings": ["Under this face, AlInAs₂'s ordered cell has planes with unlike shares of In and Al, where a random alloy's are alike. So its bare levels and the values belong to this ordering and ending, and needn't be the alloy's.", "AlInAs₂ is a small ordered cell, which stands for a crystal whose mixed atoms are usually disordered. Its gap and band edges may differ from a random one's by a few tenths of an eV.", "Nothing tests how far the two crystals would react in time, or whether this interface could be grown. Other faces, endings or oxygen contents can give very different values."], "substrate": {"formula": "AlInAs2", "space_group": "P-4m2", "lattice_lengths_A": [4.14, 4.14, 5.898], "face": "(100)", "cells_in_the_ending": 1, "outer_planes_before_relaxing": "AlAs, InAs at 2.1 Å", "on_the_relaxed_bare_face": "each element's outermost atom lies at a depth of 0.0 Å for As, 0.8 Å for Al and 2.2 Å for In", "hse06_gap_eV": 1.4, "r2scan_rvv10_gap_without_spin_orbit_coupling_eV": 1.22, "spin_orbit_coupling_included": true, "bare_ionisation_energy_eV": 5.44, "bare_electron_affinity_eV": 4.05}, "film": {"formula": "HfSe3", "space_group": "P2_1/m", "lattice_lengths_A": [5.377, 3.723, 9.495], "face": "(10-1)", "cells_in_the_ending": 1, "outer_planes_before_relaxing": "Se, Se₂ at 0.3 Å, Hf at 0.8 Å, Hf at 2.1 Å", "on_the_relaxed_bare_face": "each element's outermost atom lies at a depth of 0.0 Å for Se and 1.0 Å for Hf", "note": "The lattice lengths are the unstrained crystal's, and the bare levels the strained film's.", "hse06_gap_eV": 0.83, "r2scan_rvv10_gap_without_spin_orbit_coupling_eV": 0.45, "spin_orbit_coupling_included": true, "bare_ionisation_energy_eV": 5.31, "bare_electron_affinity_eV": 4.48}, "fit": "2 cells of HfSe₃(10-1) on 3 of AlInAs₂(100), with [010] along [011], in 73.3 Å² and 152 atoms; the film is strained by −1.1% and −3.3% in the plane and +0.9% along its normal", "values": {"valence_offset_eV": 1.24, "conduction_offset_eV": 0.67, "work_of_separation_J_per_m2": 0.71, "shortest_distance_across_A": 2.32, "interface_dipole_eV": 1.1, "alignment": "staggered (type II), with the lower conduction edge in AlInAs₂ and the higher valence edge in HfSe₃"}, "standard_errors": {}, "definitions": {"valence_offset_eV": "The film's valence edge less the substrate's.", "conduction_offset_eV": "The film's conduction edge less the substrate's.", "work_of_separation_J_per_m2": "The energy to part the interface into two relaxed slabs, with the film still strained.", "shortest_distance_across_A": "The shortest distance between an atom of the substrate and one of the film.", "interface_dipole_eV": "How far joining raises the film's levels against the substrate's, from where a common vacuum level puts them."}, "search": ["the learned potential PET-MAD, with D3's dispersion, relaxed 32 placings of 2 pairs of endings, and has a work of separation of 0.77 J/m² for this one", "AlInAs₂ ends, before relaxing and in one cell of its face, in AlAs, InAs at 2.1 Å", "HfSe₃ ends, before relaxing and in one cell of its face, in Se, Se₂ at 0.3 Å, Hf at 0.8 Å, Hf at 2.1 Å", "AlInAs₂'s indices are on its ordered cell's axes, and its (100) is the (110) face of its parent zincblende"], "other_endings": ["in the same DFT with AlInAs₂ ending in InAs, AlAs at 2.1 Å, which ranks 0.21 J/m² behind: valence offset +1.10 eV, conduction offset +0.53 eV, dipole +1.08 eV and work of separation 0.51 J/m², with a bare ionisation energy of 5.33 eV for AlInAs₂ and Se–As nearest across (its joined cell's furthest atom, of Se, moved 0.63 Å)"], "bonding": "shortest distance across 2.32 Å (Se–Al, the film's atom first); contacts within 1.17 times their covalent radii and 0.7 Å of both atoms' shortest: Se–Al 4.1 per nm² at 2.32–2.66 Å, Se–As 4.1 per nm² at 2.43–2.65 Å", "structure": {"cell_A": [[4.14, 5.898, 0.0], [-8.28, 5.898, 0.0], [0.0, 0.0, 61.44]], "symbols": "In As Al As In As Al As In As Al As In As Al As In As Al As In As Al As In As Al As In As Al As In As Al As In As Al As In As Al As In As Al As In As Al As In As Al As In As Al As In As Al As In As Al As In As Al As Se Se Se Hf Hf Se Se Se Se Se Se Hf Hf Se Se Se Se Se Se Hf Hf Se Se Se Se Se Se Hf Hf Se Se Se Se Se Se Hf Hf Se Se Se Se Se Se Hf Hf Se Se Se Se Se Se Hf Hf Se Se Se Se Se Se Hf Hf Se Se Se Se Se Se Hf Hf Se Se Se Se Se Se Hf Hf Se Se Se", "substrate_atoms": 72, "positions_from_the_learned_potential_A": [[-4.14, 5.46, 7.43], [-2.07, 9.97, 6.78], [-2.07, 8.85, 8.96], [-4.14, 7.5, 9.03], [-4.14, 5.88, 11.12], [-2.07, 10.16, 11.08], [-2.07, 8.85, 13.17], [-4.14, 7.5, 13.17], [-4.14, 5.9, 15.24], [-2.07, 10.2, 15.24], [-2.07, 8.85, 17.31], [-4.14, 7.5, 17.31], [-4.14, 5.9, 19.38], [-2.07, 10.2, 19.38], [-2.07, 8.85, 21.45], [-4.14, 7.5, 21.45], [-4.14, 5.9, 23.52], [-2.07, 10.2, 23.52], [-2.08, 8.84, 25.56], [-4.13, 7.48, 25.61], [-4.15, 5.9, 27.72], [-2.02, 10.15, 27.64], [-2.11, 8.84, 29.72], [-4.22, 7.58, 29.71], [-4.14, 11.36, 7.43], [2.07, 4.08, 6.78], [-6.21, 8.85, 8.96], [0.0, 1.6, 9.03], [-4.14, 11.78, 11.12], [2.07, 4.27, 11.08], [2.07, 2.95, 13.17], [0.0, 1.6, 13.17], [0.0, 0.0, 15.24], [2.07, 4.3, 15.24], [2.07, 2.95, 17.31], [0.0, 1.6, 17.31], [0.0, 0.0, 19.38], [2.07, 4.3, 19.38], [2.07, 2.95, 21.45], [0.0, 1.6, 21.45], [0.0, 0.0, 23.52], [2.07, 4.3, 23.52], [-6.18, 8.84, 25.55], [0.02, 1.61, 25.62], [-8.17, 5.89, 27.69], [2.12, 4.41, 27.53], [2.15, 3.19, 29.61], [0.11, 1.79, 29.62], [-0.0, 5.46, 7.43], [-2.07, 4.08, 6.78], [-2.07, 2.95, 8.96], [0.0, 7.5, 9.03], [0.0, 5.88, 11.12], [-2.07, 4.27, 11.08], [-2.07, 2.95, 13.17], [0.0, 7.5, 13.17], [-0.0, 5.9, 15.24], [-2.07, 4.3, 15.24], [-2.07, 2.95, 17.31], [0.0, 7.5, 17.31], [-0.0, 5.9, 19.38], [-2.07, 4.3, 19.38], [-2.07, 2.95, 21.45], [0.0, 7.5, 21.45], [-0.0, 5.9, 23.52], [-2.07, 4.3, 23.52], [-2.08, 2.92, 25.55], [-0.02, 7.49, 25.59], [-0.05, 5.82, 27.61], [-2.12, 4.26, 27.6], [-2.14, 2.86, 29.61], [-0.08, 7.42, 29.66], [2.68, 6.45, 54.66], [-0.75, 6.66, 54.27], [-2.69, 10.3, 54.44], [-5.29, 9.92, 53.67], [1.12, 7.55, 52.53], [-1.52, 7.2, 52.1], [-3.16, 10.62, 52.14], [1.55, 5.05, 51.63], [0.94, 7.68, 49.61], [-2.54, 7.97, 49.25], [-4.25, 11.43, 49.29], [1.39, 5.14, 48.81], [-0.63, 8.81, 47.52], [-3.26, 8.43, 47.04], [3.3, 5.99, 47.08], [-0.18, 6.28, 46.72], [-0.8, 8.92, 44.64], [-4.28, 9.21, 44.28], [2.28, 6.77, 44.33], [-0.35, 6.39, 43.84], [-2.38, 10.05, 42.56], [-5.0, 9.67, 42.07], [1.55, 7.23, 42.11], [-1.92, 7.52, 41.75], [-2.55, 10.16, 39.68], [2.26, 4.55, 39.32], [0.54, 8.01, 39.36], [-2.09, 7.63, 38.88], [-4.12, 11.3, 37.59], [1.53, 5.02, 37.11], [-0.19, 8.47, 37.15], [-3.67, 8.76, 36.79], [-4.22, 11.35, 34.62], [0.44, 5.82, 34.66], [-1.16, 9.18, 34.54], [-3.67, 8.78, 33.84], [2.17, 6.89, 33.01], [-0.24, 6.55, 31.95], [-2.37, 10.04, 31.75], [2.46, 4.33, 31.7], [0.61, 3.5, 54.66], [-2.82, 3.72, 54.27], [-4.76, 7.35, 54.44], [-7.36, 6.97, 53.67], [-0.95, 4.6, 52.53], [-3.59, 4.25, 52.1], [-5.23, 7.68, 52.14], [-0.52, 2.1, 51.63], [-1.13, 4.73, 49.61], [-4.6, 5.02, 49.25], [-6.32, 8.48, 49.29], [-0.68, 2.2, 48.81], [-2.7, 5.86, 47.52], [-5.33, 5.48, 47.04], [1.23, 3.04, 47.08], [-2.25, 3.33, 46.72], [-2.87, 5.97, 44.64], [-6.35, 6.26, 44.28], [0.21, 3.82, 44.33], [-2.42, 3.44, 43.84], [-4.45, 7.11, 42.56], [-7.07, 6.72, 42.07], [-0.52, 4.28, 42.11], [-3.99, 4.57, 41.75], [-4.62, 7.22, 39.68], [0.19, 1.6, 39.32], [-1.53, 5.06, 39.36], [-4.16, 4.68, 38.88], [-6.19, 8.35, 37.59], [-0.54, 2.07, 37.11], [-2.26, 5.52, 37.15], [-5.74, 5.81, 36.79], [-6.27, 8.38, 34.65], [-1.54, 2.84, 34.73], [-3.24, 6.25, 34.56], [-5.73, 5.78, 33.86], [0.12, 3.91, 32.97], [-2.28, 3.55, 31.84], [-3.9, 6.75, 32.05], [0.5, 1.33, 31.95]], "relaxed_positions_A": [[-4.14, 5.46, 7.43], [-2.07, 9.97, 6.78], [-2.07, 8.85, 8.96], [-4.14, 7.5, 9.03], [-4.14, 5.88, 11.12], [-2.07, 10.16, 11.08], [-2.07, 8.85, 13.17], [-4.14, 7.5, 13.17], [-4.14, 5.9, 15.24], [-2.07, 10.2, 15.24], [-2.07, 8.85, 17.31], [-4.14, 7.5, 17.31], [-4.14, 5.9, 19.38], [-2.07, 10.2, 19.38], [-2.07, 8.85, 21.45], [-4.14, 7.5, 21.45], [-4.14, 5.9, 23.52], [-2.07, 10.2, 23.52], [-2.07, 8.85, 25.6], [-4.12, 7.48, 25.6], [-4.13, 5.93, 27.72], [-2.01, 10.17, 27.71], [-2.07, 8.7, 29.7], [-4.2, 7.52, 29.78], [-4.14, 11.36, 7.43], [2.07, 4.08, 6.78], [-6.21, 8.85, 8.96], [0.0, 1.6, 9.03], [-4.14, 11.78, 11.12], [2.07, 4.27, 11.08], [2.07, 2.95, 13.17], [0.0, 1.6, 13.17], [0.0, 0.0, 15.24], [2.07, 4.3, 15.24], [2.07, 2.95, 17.31], [0.0, 1.6, 17.31], [0.0, 0.0, 19.38], [2.07, 4.3, 19.38], [2.07, 2.95, 21.45], [0.0, 1.6, 21.45], [0.0, 0.0, 23.52], [2.07, 4.3, 23.52], [-6.17, 8.85, 25.57], [0.04, 1.61, 25.62], [-8.17, 5.89, 27.69], [2.12, 4.4, 27.56], [2.23, 3.18, 29.66], [0.15, 1.81, 29.63], [-0.0, 5.46, 7.43], [-2.07, 4.08, 6.78], [-2.07, 2.95, 8.96], [0.0, 7.5, 9.03], [0.0, 5.88, 11.12], [-2.07, 4.27, 11.08], [-2.07, 2.95, 13.17], [0.0, 7.5, 13.17], [0.0, 5.9, 15.24], [-2.07, 4.3, 15.24], [-2.07, 2.95, 17.31], [0.0, 7.5, 17.31], [0.0, 5.9, 19.38], [-2.07, 4.3, 19.38], [-2.07, 2.95, 21.45], [0.0, 7.5, 21.45], [0.0, 5.9, 23.52], [-2.07, 4.3, 23.52], [-2.07, 2.92, 25.55], [-0.01, 7.49, 25.57], [-0.05, 5.82, 27.57], [-2.12, 4.26, 27.59], [-2.1, 2.86, 29.59], [-0.02, 7.38, 29.64], [2.58, 6.44, 54.78], [-0.85, 6.66, 54.39], [-2.79, 10.29, 54.57], [-5.39, 9.91, 53.79], [1.02, 7.54, 52.66], [-1.62, 7.19, 52.23], [-3.26, 10.62, 52.26], [1.45, 5.04, 51.75], [0.84, 7.67, 49.73], [-2.63, 7.96, 49.37], [-4.35, 11.42, 49.41], [1.3, 5.14, 48.93], [-0.73, 8.8, 47.64], [-3.36, 8.42, 47.16], [3.2, 5.98, 47.2], [-0.28, 6.27, 46.84], [-0.9, 8.91, 44.77], [-4.38, 9.2, 44.41], [2.18, 6.76, 44.45], [-0.45, 6.38, 43.97], [-2.48, 10.05, 42.68], [-5.1, 9.67, 42.2], [1.45, 7.22, 42.23], [-2.02, 7.51, 41.87], [-2.64, 10.16, 39.8], [2.16, 4.55, 39.44], [0.44, 8.0, 39.48], [-2.19, 7.62, 39.0], [-4.22, 11.29, 37.71], [1.43, 5.01, 37.23], [-0.29, 8.46, 37.27], [-3.77, 8.76, 36.91], [-4.34, 11.37, 34.73], [0.35, 5.81, 34.66], [-1.23, 9.16, 34.1], [-3.92, 8.8, 34.02], [2.13, 6.89, 33.06], [-0.24, 6.49, 31.95], [-2.27, 9.9, 32.07], [2.51, 4.25, 31.81], [0.51, 3.49, 54.78], [-2.92, 3.71, 54.39], [-4.86, 7.34, 54.57], [-7.46, 6.97, 53.79], [-1.05, 4.59, 52.66], [-3.69, 4.24, 52.23], [-5.33, 7.67, 52.26], [-0.62, 2.09, 51.75], [-1.23, 4.72, 49.73], [-4.7, 5.01, 49.37], [-6.42, 8.47, 49.41], [-0.77, 2.19, 48.93], [-2.8, 5.86, 47.64], [-5.43, 5.47, 47.16], [1.13, 3.03, 47.2], [-2.35, 3.32, 46.84], [-2.97, 5.96, 44.77], [-6.45, 6.25, 44.41], [0.11, 3.81, 44.45], [-2.52, 3.43, 43.97], [-4.55, 7.1, 42.68], [-7.17, 6.72, 42.2], [-0.62, 4.27, 42.23], [-4.09, 4.56, 41.87], [-4.71, 7.21, 39.8], [0.09, 1.6, 39.44], [-1.63, 5.06, 39.48], [-4.26, 4.67, 39.0], [-6.29, 8.34, 37.71], [-0.64, 2.06, 37.23], [-2.36, 5.51, 37.27], [-5.84, 5.81, 36.91], [-6.45, 8.44, 34.78], [-1.62, 2.84, 34.76], [-3.37, 6.27, 34.69], [-5.9, 5.93, 34.1], [0.07, 3.87, 33.01], [-2.31, 3.55, 31.8], [-3.97, 6.72, 32.29], [0.46, 1.27, 31.98]], "largest_force_eV_per_A": 0.057}, "run_times": ["structure search with the learned potential PET-MAD and D3 (152 atoms): 146 s on 16 vCPUs (Intel Xeon).", "r²SCAN+rVV10 potentials and edges of a bulk crystal in our DFT code, 2 runs (4 to 8 atoms): 4 to 6 s each on 16 vCPUs (AMD EPYC).", "HSE06 band edges of a bulk crystal in our DFT code, 2 runs (4 to 8 atoms): 7 to 15 s each on 16 vCPUs (AMD EPYC).", "r²SCAN+rVV10 relaxation of a slab in our DFT code, 5 runs (72 to 152 atoms): 33 to 892 s each on 16 vCPUs (AMD EPYC).", "r²SCAN+rVV10 single point of a slab in our DFT code, 5 runs (72 to 152 atoms): 55 to 290 s each on 16 vCPUs (AMD EPYC)."]}